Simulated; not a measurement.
{"formula": "Np2Br5", "space_group": "P2_1/m", "property": "a calculation that gave no result", "of": {"calculation": "relaxation and ground state"}, "method": {"name": "r²SCAN+rVV10", "program": "dft"}, "structure": {"left_out_as_possibly_compressed": true, "relaxed_in": null, "starting_structure": "a guess, made by putting other elements into another crystal's structure, and relaxing or resizing it with learned potentials"}, "notes_on_the_results": {"notes": ["The electrons settled in another state when the bands were calculated."]}, "run_times": {"relaxation_and_ground_state": ["The learned potential PET-OMat, first guess at the structure, which DFT may not use (14 atoms): 11 s on 4 vCPUs (AMD EPYC).", "r²SCAN+rVV10 single point, 2 runs (14 atoms, 24 k-points, spin-polarised): 3.1 to 3.7 min each on 4 vCPUs (Intel Xeon).", "r²SCAN+rVV10 single point, 34 runs (spin-polarised): from 53 s (14 atoms, 36 k-points, light settings) to 48 min (28 atoms, 48 k-points) on 16 vCPUs, summing to 2.9 h.", "r²SCAN+rVV10 relaxation, 7 runs (spin-polarised): from 2.8 min (14 atoms, 100 k-points, 6 steps) to 27 min (28 atoms, 48 k-points, 7 steps) on 16 vCPUs, summing to 66 min.", "r²SCAN+rVV10 relaxation, 5 runs (spin-polarised): from 9.2 min (14 atoms, 100 k-points, 5 steps) to 88 min (28 atoms, 120 k-points, 6 steps) on 32 vCPUs (Intel Xeon), summing to 4.2 h.", "r²SCAN+rVV10 single point, with its SCF unconverged (14 atoms, 30 k-points, spin-polarised, light settings): 2.0 min on 16 vCPUs (Intel Xeon).", "r²SCAN+rVV10 relaxation, with its SCF unconverged, 4 runs (spin-polarised): from 1.8 min (14 atoms, 48 k-points) to 8.5 min (28 atoms, 24 k-points) on 16 vCPUs, summing to 27 min.", "r²SCAN+rVV10 single point with band energies, 4 runs (14 atoms, 100 k-points, bands at 118 k-points, spin-polarised): 2.8 to 12 min each on 16 vCPUs, summing to 25 min.", "r²SCAN+rVV10 single point with band energies (14 atoms, 100 k-points, bands at 118 k-points, spin-polarised): 10 min on 32 vCPUs (Intel Xeon).", "Together these used 219 vCPU-hours."]}}